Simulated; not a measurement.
{"property": "how strain changes a point defect's energies", "host": "diamond", "formula": "C", "defect": "Hf on a site of C", "symbol": "Hf_C", "method": "Plane-wave PAW DFT, in a supercell of 256 sites with one k-point away from Γ, Gaussian smearing of 0.01 eV and no symmetry, at 0 K and without vibrations, dispersion or spin–orbit coupling. Each charge starts from its own lowest site, structure and spin, which a search of many sites, rebonded shapes and random moves had found in r²SCAN and HSE06, without strain. Other low shapes or spins were tried again here, and any that came lower was taken. HSE06 relaxed the atoms to 0.005 eV/Å without strain, and to 0.01 at each strain of the series. DD-r²SCAN and r²SCAN each moved the atoms again, without strain. Each method has its own lattice and elastic constants, and its cutoff's middle is 390 eV in HSE06, 450 eV in DD-r²SCAN and 450 eV in r²SCAN. DD-r²SCAN is a dielectric-dependent global hybrid on r²SCAN, whose 17.3% of exact exchange is the inverse of r²SCAN's optical permittivity. G₀W₀ gives only the slope of the host's gap, on r²SCAN's orbitals and lattice and among 6×6×6 k-points. Each relaxed cell was searched for lower electronic states, with an open shell's net spin held. A strained one starts from the unstrained structure and magnetic order, so another form may come lower under strain. Dipoles come from the stress less the perfect supercell's, averaged over the defect's own symmetry. Charged formation energies have Kumagai and Oba's correction, with r²SCAN's static permittivity and its slope in the strain. Their dipoles take the band edge's own slope, in place of the program's estimated offset.", "known_error": "Against measurements, and as a share of their mean size, HSE06 missed the volumes of 12 dopants in Si, Ge, GaAs and diamond by 20% on average, the pressure shifts of 16 levels in Si, Ge, GaAs and InP by 19%, and the traceless dipoles of 6 defects in Si and diamond by 26%, with every clear sign right. Most of those levels' shifts are largely the band's own. No other host was checked, and so no oxide or nitride.", "definitions": "Strain and stress are positive in tension. The conventional cell's a lies along x and its b in the plane of x and y, and tensors are listed as xx, yy, zz, yz, xz and xy. The elastic dipole is minus the formation energy's slope in the strain, with the atoms' chemical potentials fixed. The relaxation volume is that energy's slope in the pressure, where 1 Å³ is 6.24 meV/GPa. It's the crystal's change of volume at a fixed number of sites. An atom's listed neighbours are only its nearest, and may leave out bonds that are over about a tenth longer. A charged defect's values depend on where its electrons go, and have the Fermi level tied to the valence band's top unless they name the conduction band. Where a strain splits either edge, dipoles and slopes take its mean, while the series takes the highest valence state and the lowest conduction one. Under biaxial strain the crystal is a film on the named plane with a free face, and under uniaxial stress a bar along the named direction with free sides, both by linear elasticity. Planes or directions that are alike in HSE06 are listed apart where another method tells them apart. They may be alike only by chance. Otherwise that method's state has less symmetry, or a slight distortion was averaged away in HSE06, and then which of them is singled out is arbitrary. Slopes are for the printed orientation under each equivalent plane or direction. The series takes at each sign the one that lowers the energy most, as if the defect could turn. Each charge is oriented and turned by itself, so the difference of two charges' printed slopes needn't be a level's.", "notes": [], "host_crystal": {"space_group": "Fd-3m", "a_b_c_Å": {"HSE06": [3.545, 3.545, 3.545], "DD-r²SCAN": [3.546, 3.546, 3.546], "r²SCAN": [3.56, 3.56, 3.56]}, "volume_per_atom_Å3": {"HSE06": 5.57, "DD-r²SCAN": 5.57, "r²SCAN": 5.64}, "bulk_modulus_GPa": {"HSE06": 471, "DD-r²SCAN": 471, "r²SCAN": 451}, "elastic_constants_in_HSE06_GPa": {"C11": 1138, "C12": 137, "C44": 609}, "band_gap_eV": {"HSE06": 5.33, "DD-r²SCAN": 5.62, "r²SCAN": 4.36}, "gap_under_pressure_meV_per_GPa": {"HSE06": 5.3, "DD-r²SCAN": 5.4, "r²SCAN": 5.1, "G₀W₀": 6.2}, "dipole_to_add_per_unit_charge_for_the_conduction_band_in_HSE06_eV": [2.5, 2.5, 2.5, 0.0, 0.0, 0.0]}, "states": [{"charge": 1, "net_spin_μB": 1, "structure_in_HSE06": {"point_group_within_0.04_Å": "m", "in_words": "One Hf has 3 C at 1.89 to 1.90 Å, 1 C at 2.06 Å, 3 C at 2.26 to 2.33 Å and 9 C at 2.52 to 2.72 Å, and lies 0.41 Å from a site of C, which in the perfect crystal has 4 neighbours at a mean 1.53 Å. The host's other largest moves are C by 0.49 Å, C by 0.49 Å and C by 0.34 Å. The largest moments, in μB, are 0.20 on C, 0.20 on C and 0.18 on Hf.", "nearest_atoms_Å": ["Hf 0.00 0.00 0.00", "C 1.40 0.79 0.99", "C -0.99 0.79 -1.40", "C -0.87 -1.46 0.86", "C 1.14 -1.28 -1.14", "C -1.67 1.51 -0.23", "C 0.23 1.51 1.67", "C -1.63 -0.36 1.63", "C 2.03 1.50 -0.16", "C 0.16 1.50 -2.03", "C -0.69 2.36 0.69", "C -0.69 0.56 2.50", "C -2.50 0.56 0.69", "C 2.04 -0.32 1.68", "C -1.68 -0.32 -2.04", "C -1.65 -2.16 -0.17", "C 0.17 -2.16 1.65"]}, "Bader_charges_and_volumes_in_HSE06": "Hf +1.91 e and 9.2 Å³", "elastic_dipole_eV": {"HSE06": [47.0, 42.7, 47.0, -6.4, 15.8, 6.4], "DD-r²SCAN": [47.6, 43.0, 47.6, -6.4, 16.1, 6.4], "r²SCAN": [46.2, 42.1, 46.2, -6.6, 15.3, 6.6]}, "relaxation_volume_Å3": {"HSE06": 15.5, "DD-r²SCAN": 15.7, "r²SCAN": 15.9}, "relaxation_volume_with_the_Fermi_level_at_the_conduction_band_Å3": {"HSE06": 16.4, "DD-r²SCAN": 16.5, "r²SCAN": 16.8}, "slopes_of_the_formation_energy": {"meV_per_%_of_biaxial_strain": {"(0 0 1), (1 0 0)": {"HSE06": -784, "DD-r²SCAN": -800, "r²SCAN": -784}, "(0 1 0)": {"HSE06": -838, "DD-r²SCAN": -856, "r²SCAN": -834}}, "meV_per_%_of_strain_under_uniaxial_stress": {"[1 1 0], [0 1 -1]": {"HSE06": -453, "DD-r²SCAN": -460, "r²SCAN": -454}, "[1 -1 0], [0 1 1]": {"HSE06": -323, "DD-r²SCAN": -332, "r²SCAN": -319}, "[1 0 -1]": {"HSE06": -255, "DD-r²SCAN": -261, "r²SCAN": -256}, "[1 0 1]": {"HSE06": -575, "DD-r²SCAN": -586, "r²SCAN": -567}}}}, {"charge": 0, "net_spin_μB": 0, "structure_in_HSE06": {"point_group_within_0.04_Å": "3m", "in_words": "One Hf has 3 C at 1.88 Å, 1 C at 2.08 Å, 3 C at 2.25 Å and 9 C at 2.57 to 2.65 Å, and lies 0.44 Å from a site of C, which in the perfect crystal has 4 neighbours at a mean 1.53 Å. The host's other largest moves are C by 0.43 Å, C by 0.43 Å and C by 0.43 Å.", "nearest_atoms_Å": ["Hf 0.00 0.00 0.00", "C 0.84 -0.84 -1.46", "C -1.46 -0.84 0.84", "C 0.84 1.46 0.84", "C -1.20 1.20 -1.20", "C 1.57 -1.57 -0.32", "C -0.32 -1.57 1.57", "C 1.57 0.32 1.57", "C 2.42 -0.61 0.61", "C 0.61 -2.42 0.61", "C 0.61 -0.61 2.42", "C -2.12 0.24 1.58", "C -0.24 2.12 1.58", "C -0.24 -1.58 -2.12", "C 1.58 0.24 -2.12", "C -2.12 -1.58 -0.24", "C 1.58 2.12 -0.24"]}, "Bader_charges_and_volumes_in_HSE06": "Hf +1.85 e and 9.2 Å³", "elastic_dipole_eV": {"HSE06": [46.0, 46.0, 46.0, 12.1, -12.1, 12.1], "DD-r²SCAN": [46.4, 46.4, 46.4, 12.3, -12.3, 12.3], "r²SCAN": [45.1, 45.1, 45.1, 11.9, -11.9, 11.9]}, "relaxation_volume_Å3": {"HSE06": 15.7, "DD-r²SCAN": 15.8, "r²SCAN": 16.0}, "slopes_of_the_formation_energy": {"meV_per_%_of_biaxial_strain": {"(0 0 1), (0 1 0), (1 0 0)": {"HSE06": -809, "DD-r²SCAN": -826, "r²SCAN": -805}}, "meV_per_%_of_strain_under_uniaxial_stress": {"[1 1 0], [1 0 -1], [0 1 1]": {"HSE06": -523, "DD-r²SCAN": -533, "r²SCAN": -518}, "[1 -1 0], [1 0 1], [0 1 -1]": {"HSE06": -278, "DD-r²SCAN": -285, "r²SCAN": -276}}}}, {"charge": -1, "net_spin_μB": 1, "structure_in_HSE06": {"point_group_within_0.04_Å": "-42m", "in_words": "One Hf has 4 C at 1.92 Å and 12 C at 2.57 to 2.59 Å, and lies on a site of C, which in the perfect crystal has 4 neighbours at a mean 1.53 Å. The host's other largest moves are C by 0.38 Å, C by 0.38 Å, C by 0.38 Å and C by 0.38 Å. The largest moments, in μB, are 0.46 on Hf.", "nearest_atoms_Å": ["Hf 0.00 0.00 0.00", "C 1.10 -1.12 -1.10", "C -1.10 1.12 -1.10", "C -1.10 -1.12 1.10", "C 1.10 1.12 1.10", "C -1.81 -0.03 1.81", "C 1.82 -0.03 -1.81", "C -1.81 0.03 -1.82", "C 1.82 0.03 1.81", "C 0.03 1.84 1.83", "C 0.03 -1.84 -1.83", "C -0.03 1.84 -1.83", "C 1.83 -1.84 -0.03", "C -1.83 -1.84 0.03", "C -0.03 -1.84 1.83", "C 1.83 1.84 0.03", "C -1.83 1.84 -0.03"]}, "Bader_charges_and_volumes_in_HSE06": "Hf +1.61 e and 9.9 Å³", "elastic_dipole_eV": {"HSE06": [44.3, 55.4, 44.3, 0.0, 0.0, 0.0], "DD-r²SCAN": [52.0, 52.0, 41.1, 0.0, 0.0, 0.0], "r²SCAN": [50.7, 50.7, 39.6, 0.0, 0.0, 0.0]}, "relaxation_volume_Å3": {"HSE06": 16.3, "DD-r²SCAN": 16.5, "r²SCAN": 16.7}, "relaxation_volume_with_the_Fermi_level_at_the_conduction_band_Å3": {"HSE06": 15.5, "DD-r²SCAN": 15.6, "r²SCAN": 15.9}, "slopes_of_the_formation_energy": {"meV_per_%_of_biaxial_strain": {"(0 0 1)": {"HSE06": -890, "DD-r²SCAN": -950, "r²SCAN": -929}, "(0 1 0)": {"HSE06": -753, "DD-r²SCAN": -816, "r²SCAN": -794}, "(1 0 0)": {"HSE06": -890, "DD-r²SCAN": -816, "r²SCAN": -794}}, "meV_per_%_of_strain_under_uniaxial_stress": {"[1 1 0], [1 -1 0]": {"HSE06": -441, "DD-r²SCAN": -470, "r²SCAN": -458}, "[1 0 -1], [1 0 1]": {"HSE06": -373, "DD-r²SCAN": -404, "r²SCAN": -392}, "[0 1 1], [0 1 -1]": {"HSE06": -441, "DD-r²SCAN": -404, "r²SCAN": -392}}}}], "levels": [{"transition": "(+1/0)", "above_the_valence_band_eV": {"HSE06": 0.51, "DD-r²SCAN": 0.62, "r²SCAN": 0.12}, "growth_of_its_distance_from_the_valence_band_meV_per_GPa": {"HSE06": 1, "DD-r²SCAN": 1, "r²SCAN": 1}, "growth_of_its_distance_from_the_conduction_band_meV_per_GPa": {"HSE06": 4, "DD-r²SCAN": 5, "r²SCAN": 5}}, {"transition": "(0/-1)", "notes": ["In r²SCAN it lies outside the gap."], "above_the_valence_band_eV": {"HSE06": 5.02, "DD-r²SCAN": 5.16, "r²SCAN": 4.37}, "growth_of_its_distance_from_the_valence_band_meV_per_GPa": {"HSE06": 4, "DD-r²SCAN": 4, "r²SCAN": 4}, "growth_of_its_distance_from_the_conduction_band_meV_per_GPa": {"HSE06": 1, "DD-r²SCAN": 1, "r²SCAN": 1}}], "agreement_of_the_methods": "Each of the defect's volumes and slopes has 3 methods. Of the 22 that aren't close to zero, they agree on every sign, and their range is a median 3% of the largest size. They agree on the order of the charges' volumes.", "series_in_HSE06": {"hydrostatic_pressure": {"volume_change_%": [-1.5, 0.0, 1.5], "pressure_GPa": [7.27, 0.0, -6.85], "band_gap_eV": [5.365, 5.327, 5.29], "charge_+1": {"change_in_formation_energy_meV": [691, 0, -675], "the_same_at_the_conduction_band_meV": [729, 0, -712], "mean_distance_from_Hf_to_its_4_nearest_C_Å": [1.926, 1.934, 1.941]}, "charge_0": {"change_in_formation_energy_meV": [697, 0, -682], "mean_distance_from_Hf_to_its_4_nearest_C_Å": [1.921, 1.928, 1.936]}, "charge_-1": {"change_in_formation_energy_meV": [728, 0, -714], "mean_distance_from_Hf_to_its_4_nearest_C_Å": [1.91, 1.917, 1.924]}, "(+1/0)_above_the_valence_band_eV": [0.513, 0.506, 0.499], "(0/-1)_above_the_valence_band_eV": [5.053, 5.022, 4.99]}, "biaxial_strain_on_(0 0 1)_unless_another_is_named": {"strain_%": [-2.0, -1.0, 0.0, 1.0, 2.0], "stress_GPa": [-26.75, -12.89, 0.0, 11.97, 23.08], "volume_change_per_unit_strain": 1.76, "band_gap_eV": [5.068, 5.2, 5.327, 4.951, 4.59], "rise_of_the_valence_top_beyond_its_mean_slope_meV": [146, 69, 0, 130, 254], "what_spin–orbit_coupling_would_add_to_that_rise_meV": [0, 0, 0, -5, -5], "charge_+1": {"plane": ["(0 0 1)", "(0 0 1)", null, "(0 1 0)", "(0 1 0)"], "change_in_formation_energy_meV": [1686, 846, 0, -707, -1421], "the_same_at_the_conduction_band_meV": [1427, 720, 0, -1083, -2158], "mean_distance_from_Hf_to_its_4_nearest_C_Å": [1.914, 1.924, 1.934, 1.942, 1.95]}, "charge_0": {"change_in_formation_energy_meV": [1626, 811, 0, -807, -1610], "mean_distance_from_Hf_to_its_4_nearest_C_Å": [1.91, 1.919, 1.928, 1.937, 1.946]}, "charge_-1": {"plane": ["(0 1 0)", "(0 1 0)", null, "(0 0 1)", "(0 0 1)"], "change_in_formation_energy_meV": [1346, 681, 0, -1054, -2104], "mean_distance_from_Hf_to_its_4_nearest_C_Å": [1.899, 1.909, 1.917, 1.926, 1.934]}, "(+1/0)_above_the_valence_band_eV": [0.446, 0.471, 0.506, 0.406, 0.317], "(0/-1)_above_the_valence_band_eV": [4.742, 4.892, 5.022, 4.774, 4.527]}, "uniaxial_stress_along_[1 1 0]_unless_another_is_named": {"strain_%": [-1.0, 0.0, 1.0], "stress_GPa": [-12.67, 0.0, 11.93], "volume_change_per_unit_strain": 0.87, "band_gap_eV": [5.246, 5.327, 5.129], "rise_of_the_valence_top_beyond_its_mean_slope_meV": [52, 0, 63], "what_spin–orbit_coupling_would_add_to_that_rise_meV": [-4, 0, -4], "charge_+1": {"direction": ["[1 0 -1]", null, "[1 0 1]"], "change_in_formation_energy_meV": [299, 0, -508], "the_same_at_the_conduction_band_meV": [218, 0, -707], "mean_distance_from_Hf_to_its_4_nearest_C_Å": [1.93, 1.934, 1.939]}, "charge_0": {"direction": ["[1 -1 0]", null, "[1 1 0]"], "change_in_formation_energy_meV": [272, 0, -522], "mean_distance_from_Hf_to_its_4_nearest_C_Å": [1.924, 1.928, 1.933]}, "charge_-1": {"direction": ["[1 0 -1]", null, "[1 1 0]"], "change_in_formation_energy_meV": [297, 0, -524], "mean_distance_from_Hf_to_its_4_nearest_C_Å": [1.913, 1.917, 1.921]}, "(+1/0)_above_the_valence_band_eV": [0.479, 0.506, 0.493], "(0/-1)_above_the_valence_band_eV": [5.047, 5.022, 5.019]}}, "run_times": ["HSE06 relaxation and search for lower states of the perfect supercell, in the DFT code (256 atoms): 571 s on 8 vCPUs (AMD EPYC).", "HSE06 relaxation and search for lower states, in the DFT code, 3 runs (256 atoms): 1,931 to 5,455 s each on 8 vCPUs (AMD EPYC 9755).", "HSE06 relaxations and searches for lower states under strain of the perfect supercell, in the DFT code, 3 runs (256 atoms): 35 to 52 s each on one H200.", "HSE06 relaxations and searches for lower states under strain of the perfect supercell, in the DFT code, 4 runs (256 atoms): 32 to 60 s each on one H100.", "HSE06 relaxations and searches for lower states under strain, in the DFT code, 3 runs (256 atoms): 8,547 to 32,540 s each on 8 vCPUs (Intel Xeon).", "r²SCAN relaxation and search for lower states of the perfect supercell, in the DFT code (256 atoms): 114 s on 8 vCPUs (AMD EPYC).", "r²SCAN relaxation, in the DFT code, 2 runs (256 atoms): 115 to 399 s each on 8 vCPUs (Intel Xeon).", "HSE06 relaxation and search for lower states, in the DFT code (256 atoms): 66 s on one H100.", "DD-r²SCAN relaxation and search for lower states of the perfect supercell, in the DFT code (256 atoms): 37 s on one H200.", "DD-r²SCAN relaxation and search for lower states, in the DFT code, 3 runs (256 atoms): 38 to 92 s each on one H100.", "r²SCAN relaxation and search for lower states, in the DFT code, 3 runs (256 atoms): 386 to 1,183 s each on 8 vCPUs (Intel Xeon)."]}